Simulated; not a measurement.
{"property": "nucleation of a metal on a surface: a small cluster, flat against heaped", "metal": "Au", "atoms": 3, "substrate": "Mo(110)", "series": ["Au clusters on Mo(110), by the number of atoms", "Clusters of 3 atoms on Mo(110), by the metal", "Clusters of 3 Au atoms, by the substrate"], "slab": "The slab was cut from the bulk crystal, and its lowest 48 atoms are held. Its cell has 96 atoms.", "method": "Plane-wave PAW DFT, with a dipole correction, a 3×3 k-mesh and 0.15 eV of Gaussian smearing, from which the energies are extrapolated to none. r²SCAN+rVV10 (cutoff 450 eV) chose the structures. RPBE (420 eV) and PBEsol (420 eV) relaxed those again wherever they give a value, with no wider search. Each of these has its own lattice constant. In the DFT code each final energy had a search for lower electronic states with collinear spins, which doesn't try every magnetic order. There is no spin–orbit, zero-point or thermal term, and no vibrations were calculated. The free atom is in each method's lowest state, which needn't be the real atom's.", "search": "The learned potentials PET-MAD-S v1.6.0 and PET-OMat-S v1.0.0 (with D3) relaxed 200 random, grown and altered starts, and any that split or came within 4.3 Å of its periodic image was dropped. r²SCAN+rVV10 at 450 eV on a 2×2 k-mesh shifted off Γ began to relax 12 of their low structures, and went on with 6, of which 4 had the full settings. A potential also chose some of the relaxations' steps, but every structure here ends on DFT's own forces (at most 0.06 eV/Å, or 0.08 in the other relaxed methods).", "definitions": "A cluster is heaped if an atom sits on top of others, or stands over 1.2 Å above one and clearly further from the slab, so an upright one counts. Any other is called flat, and can be tilted, puckered or even three-dimensional. Either may be a saddle. One under which a bond of the slab has parted counts apart, as reacted. Reactions, alloying and defects weren't searched for. But for their difference, the energies are of the lower of flat and heaped, and a positive binding is a gain.", "known_errors": "This method missed our own marks against measurements. In r²SCAN+rVV10, dimers' binding on metals had a median error of 47% (0.09 eV; always guessing the measured median gives 34%), too strong in 6 of 14, with the right sign in 10 of 11 changes over 0.1 eV. Lone atoms' binding, nearly all on metals, had a median error of 26% (0.53 eV; always guessing the measured median gives 15%), too strong in 21 of 26, with the right sign in 48 of 62 changes over 0.1 eV. Whether the flat cluster of six is the lower gave the observed wetting in 50 of 59 pairs, and wrongly said 'wets' in 9 and 'does not wet' in 0, while guessing that metals alone are wetted gets 50. No nitride, silica or passivated face was among these. A search of twice the effort from another seed, on 25 random pairs of this sort, ended over 0.1 eV lower for 8 of 129 structures and as much higher for 1 (by at most 1.2 eV, or 11% of that one's binding against free atoms). It found 6 forms that the first hadn't, and missed 3. With a denser mesh (and a metal one layer thicker) or a wider sheet, the binding per atom of 12 clusters of four against free atoms moved by at most 0.09 eV (2%). Heaped less flat moved by at most 0.11 eV (10% of its mean size), but for one case whose new search missed the lowest heap, by 2.0 eV.", "energies_eV": {"heaped less flat, for the whole cluster (positive if flat is lower)": {"r²SCAN+rVV10": 1.35, "RPBE": 0.94, "PBEsol": 1.34}, "binding per atom, against lone adatoms": {"r²SCAN+rVV10": 0.06, "RPBE": -0.04, "PBEsol": 0.08}, "binding of the last atom, against a lone adatom": {"r²SCAN+rVV10": 0.11, "RPBE": -0.09, "PBEsol": 0.15}, "energy per atom over the bulk metal": {"r²SCAN+rVV10": -0.38, "RPBE": -0.65, "PBEsol": -0.42}, "binding per atom, against free atoms": {"r²SCAN+rVV10": 4.2, "RPBE": 3.11, "PBEsol": 4.15}}, "agreement_on_the_sign": {"heaped less flat, for the whole cluster (positive if flat is lower)": "all 3 methods agree", "binding per atom, against lone adatoms": "too close to tell, as a value is within 0.04 eV of zero"}, "structures_in_r²SCAN+rVV10": {"surface_cell_ang": [[10.89, -7.7], [7.26, 10.27]], "flat": {"shape": "planar", "raised_atoms": 0, "distances_between_neighbours_ang": [2.92, 2.92, 3.02], "each_atom's_nearest_in_the_slab_ang": ["Mo 2.68, Mo 2.72, Mo 2.89", "Mo 2.68, Mo 2.72, Mo 2.89", "Mo 2.74, Mo 2.74, Mo 2.75"], "heights_over_the_clean_slab's_highest_atom_but_H_ang": [2.12, 2.12, 2.18], "largest_move_of_a_slab_atom_but_H_ang": 0.13, "bader_charge_e": -1.54, "atoms'_Hirshfeld_moments_muB": [0.0, 0.0, 0.0], "moment_of_the_cell_muB": 0.0, "work_function_eV": 4.63, "binding_within_the_cluster_lifted_off_and_frozen_eV": 3.24, "binding_of_that_frozen_cluster_to_the_slab_eV": 9.35, "distance_to_its_periodic_image_ang": 9.5, "atoms_from_its_middle_ang": ["Au 0.19 1.72 -0.02", "Au -1.55 -0.75 -0.02", "Au 1.36 -0.96 0.04"], "nearest_slab_atoms_ang": ["Mo -0.96 0.68 -2.21", "Mo -2.73 -1.99 -2.13", "Mo 0.97 3.24 -2.13", "Mo 1.90 0.66 -2.10", "Mo 0.01 -2.01 -2.10", "Mo 2.79 -1.97 -2.08", "Mo -1.77 3.19 -2.08", "Mo -3.60 0.60 -2.08"]}, "heaped": {"shape": "planar", "raised_atoms": 1, "distances_between_neighbours_ang": [2.63, 2.63, 3.15], "each_atom's_nearest_in_the_slab_ang": ["Mo 2.68, Mo 2.69, Mo 2.84", "Mo 2.68, Mo 2.69, Mo 2.84", "Mo 4.44"], "heights_over_the_clean_slab's_highest_atom_but_H_ang": [2.13, 2.13, 4.23], "largest_move_of_a_slab_atom_but_H_ang": 0.08, "bader_charge_e": -1.23, "atoms'_Hirshfeld_moments_muB": [0.0, 0.0, 0.0], "moment_of_the_cell_muB": 0.0, "work_function_eV": 4.8, "binding_within_the_cluster_lifted_off_and_frozen_eV": 3.84, "binding_of_that_frozen_cluster_to_the_slab_eV": 7.41, "distance_to_its_periodic_image_ang": 10.7, "atoms_from_its_middle_ang": ["Au 1.57 -0.16 -0.70", "Au -1.57 0.16 -0.70", "Au 0.00 0.00 1.40"], "nearest_slab_atoms_ang": ["Mo -0.42 1.35 -2.81", "Mo 0.42 -1.35 -2.81", "Mo 2.30 1.33 -2.82", "Mo -2.30 -1.33 -2.82", "Mo 3.18 -1.27 -2.77", "Mo -3.18 1.26 -2.77"]}}, "lone_adatom": {"binding_against_the_free_atom_eV": {"r²SCAN+rVV10": 4.14, "RPBE": 3.15, "PBEsol": 4.07}, "in_r²SCAN+rVV10": {"each_atom's_nearest_in_the_slab_ang": ["Mo 2.67, Mo 2.67, Mo 2.91"], "heights_over_the_clean_slab's_highest_atom_but_H_ang": [2.09], "largest_move_of_a_slab_atom_but_H_ang": 0.07, "bader_charge_e": -0.57, "atoms'_Hirshfeld_moments_muB": [0.0], "moment_of_the_cell_muB": 0.0, "work_function_eV": 4.66}}, "free_atom's_unpaired_electrons": {"r²SCAN+rVV10": 1.0, "RPBE": 1.0, "PBEsol": 1.0}, "bulk_metal_cohesive_energy_eV": {"r²SCAN+rVV10": 3.82, "RPBE": 2.46, "PBEsol": 3.73}, "clean_slab_in_r²SCAN+rVV10": {"work_function_eV": 4.75}, "other_runs": "Those of the lone adatom, the clean slab and the other references are in this pair's record of two atoms, and each smaller cluster's in its own.", "run_times": ["search for a cluster's structures on the learned potential PET-MAD-S v1.6.0 (99 atoms): 476 s on 8 vCPUs (AMD EPYC).", "search for a cluster's structures on the learned potential PET-OMat-S v1.0.0 (99 atoms): 312 s on 8 vCPUs (AMD EPYC).", "r²SCAN+rVV10 points of a first look at a cluster (first steps chosen on PET-MAD-S v1.6.0, corrected to them), in the DFT code, 5 runs (99 atoms): 360 to 414 s each on 8 vCPUs (AMD EPYC 9755).", "r²SCAN+rVV10 points of a first look at a cluster (first steps chosen on PET-OMat-S v1.0.0, corrected to them), in the DFT code, 7 runs (99 atoms): 268 to 417 s each on 8 vCPUs (AMD EPYC 9755).", "r²SCAN+rVV10 points that relax a cluster (first steps chosen on PET-MAD-S v1.6.0, corrected to them), in the DFT code, 2 runs (99 atoms): 185 to 206 s each on 8 vCPUs (AMD EPYC 9755).", "r²SCAN+rVV10 points that relax a cluster, with the search for lower states (first steps chosen on PET-MAD-S v1.6.0, corrected to them), in the DFT code, 2 runs (99 atoms): 843 to 1,069 s each on 32 vCPUs (AMD EPYC 9755, Intel Xeon).", "r²SCAN+rVV10 points that relax a cluster, with the search for lower states (first steps chosen on PET-OMat-S v1.0.0, corrected to them), in the DFT code, 2 runs (99 atoms): 792 to 854 s each on 32 vCPUs (Intel Xeon).", "RPBE points that relax a cluster, with the search for lower states (first steps chosen on PET-MAD-S v1.6.0, corrected to them), in the DFT code (99 atoms): 246 s on 32 vCPUs (AMD EPYC).", "PBEsol points that relax a cluster, with the search for lower states (first steps chosen on PET-MAD-S v1.6.0, corrected to them), in the DFT code (99 atoms): 474 s on 32 vCPUs (AMD EPYC 9755).", "r²SCAN+rVV10 single points of a cluster lifted off its slab, with the search for lower states, in the DFT code, 2 runs (3 atoms): 64 to 86 s each on 8 vCPUs (AMD EPYC 9755).", "RPBE points that relax a cluster, with the search for lower states (first steps chosen on PET-OMat-S v1.0.0, corrected to them), in the DFT code (99 atoms): 482 s on 32 vCPUs (AMD EPYC 9755).", "PBEsol points that relax a cluster, with the search for lower states (first steps chosen on PET-OMat-S v1.0.0, corrected to them), in the DFT code (99 atoms): 358 s on 32 vCPUs (Intel Xeon)."]}